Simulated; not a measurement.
{"property": "segregation of a dopant, solute or vacancy to a planar fault", "host": "AlN", "host_structure": "wurtzite", "fault": "I1 stacking fault on (0 0 0 1)", "guest": "In on a site of Al, neutral", "series": ["Guests on sites of Al at the I1 stacking fault on (0 0 0 1) in wurtzite AlN"], "definition": "A segregation energy is that of the cell with the guest at a site, less that with it at the reference, 13.4 Å from the fault's middle. A negative one means that the fault binds the guest. The record is for this charge alone, which needn't be the stable one.", "method": "r²SCAN, with plane waves and PAW, in a fixed periodic cell of 264 sites, in which the faults lie 27 Å apart and the guest 10.8 Å from its images. The learned potential PET-MAD, which knows no charge, relaxed 24 starts, with the guest or its neighbours pushed off each site. r²SCAN relaxed every atom, from each ideal site, shaken and without symmetry. The plane waves faded out smoothly about a cutoff of 510 eV, with Gaussian smearing of 0.01 eV, and energies are taken to zero width. The k-mesh was 2×2×1, shifted off Γ. The DFT code's search for lower electronic states ran on each final structure, and included magnetic ones. HSE06 and PBEsol repeated the main sites as single points on r²SCAN's structures, at 480 and 480 eV. The structures were scaled by 1.002 for PBEsol, which brings the pure host to that functional's own volume. There is no spin–orbit coupling, and no vibration or temperature. Neighbours are listed out to 2.30 Å, or to 1.22 times the nearest one's distance if that is more.", "known_errors": "No segregation energy has been checked against a measurement. Wider or longer cells moved ten guests' energies by 0.003 eV (3%) on average, and at most by 0.019. A search with about three times the starts, and harder shakes, changed one of 32 cases drawn at random by over 0.01 eV: an interstitial H, by 0.08. None of those guests had a lone pair.", "segregation_energy_on_the_site_nearest_the_fault's_middle_eV": {"r2SCAN": -0.084, "HSE06": -0.085, "PBEsol": -0.079}, "agreement": "The methods agree on the sign. They span 0.006, or 7% of their mean size.", "lowest_site_near_the_fault": {"height_ang": 1.55, "segregation_energy_eV": {"r2SCAN": -0.101, "HSE06": -0.103, "PBEsol": -0.106}}, "sites": [{"height_ang": -0.96, "segregation_energy_eV": {"r2SCAN": -0.084, "HSE06": -0.085, "PBEsol": -0.079}, "r2SCAN": {"without_the_guest": {"stacking": "cubic", "neighbours_ang": "3 N at 1.889, 1 N at 1.911", "bader_charge_e": 2.5}, "neighbours_ang": "3 N at 2.093, 1 N at 2.123", "move_off_the_site_ang": 0.01, "bader_charge_e": 1.55, "gap_on_a_mesh_that_misses_the_band_edges_eV": 5.12}}, {"height_ang": 1.55, "segregation_energy_eV": {"r2SCAN": -0.101, "HSE06": -0.103, "PBEsol": -0.106}, "r2SCAN": {"without_the_guest": {"stacking": "hexagonal", "neighbours_ang": "3 N at 1.893, 1 N at 1.898", "bader_charge_e": 2.5}, "neighbours_ang": "3 N at 2.094, 1 N at 2.118", "move_off_the_site_ang": 0.02, "bader_charge_e": 1.53, "gap_on_a_mesh_that_misses_the_band_edges_eV": 5.15}}, {"height_ang": -3.45, "segregation_energy_eV": {"r2SCAN": 0.006}, "r2SCAN": {"without_the_guest": {"stacking": "hexagonal", "neighbours_ang": "3 N at 1.889, 1 N at 1.899", "bader_charge_e": 2.5}, "neighbours_ang": "3 N at 2.092, 1 N at 2.110", "move_off_the_site_ang": 0.01, "bader_charge_e": 1.56, "gap_on_a_mesh_that_misses_the_band_edges_eV": 5.16}}, {"height_ang": 4.04, "segregation_energy_eV": {"r2SCAN": 0.0}, "r2SCAN": {"without_the_guest": {"stacking": "hexagonal", "neighbours_ang": "3 N at 1.889, 1 N at 1.898", "bader_charge_e": 2.5}, "neighbours_ang": "3 N at 2.092, 1 N at 2.112", "move_off_the_site_ang": 0.0, "bader_charge_e": 1.56, "gap_on_a_mesh_that_misses_the_band_edges_eV": 5.12}}, {"height_ang": 11.52, "segregation_energy_eV": {"r2SCAN": 0.0}, "r2SCAN": {"without_the_guest": {"stacking": "hexagonal", "neighbours_ang": "3 N at 1.889, 1 N at 1.898", "bader_charge_e": 2.5}, "neighbours_ang": "3 N at 2.092, 1 N at 2.113", "move_off_the_site_ang": 0.0, "bader_charge_e": 1.56, "gap_on_a_mesh_that_misses_the_band_edges_eV": 5.22}}, {"height_ang": -13.41, "role": "the reference", "stands_at_eV": 0.0, "r2SCAN": {"without_the_guest": {"stacking": "hexagonal", "neighbours_ang": "3 N at 1.889, 1 N at 1.898", "bader_charge_e": 2.5}, "neighbours_ang": "3 N at 2.092, 1 N at 2.113", "move_off_the_site_ang": 0.0, "bader_charge_e": 1.56, "gap_on_a_mesh_that_misses_the_band_edges_eV": 5.23}}], "change_in_the_fault's_energy_for_each_percent_of_those_sites_mJ_per_m2": {"about": "It's an estimate for dilute guests spread at random, with no segregation. One part sums the energies on the 4 atomic planes of Al nearest the fault, and is uncertain by about 0.4, from the reference alone. The other is from the fault's own stress, as each per cent changes the lattice by +0.143%, taken as alike along all axes.", "r2SCAN": -1.3, "its_parts": {"from_the_sites": -3.4, "from_the_lattice": 2.1}}, "relaxation_volume_at_the_reference_from_the_cell's_pressure_r2SCAN_ang3": 8.9, "clean_fault_r2SCAN": {"energy_mJ_per_m2": 105, "expansion_along_the_normal_ang": 0.036, "volume_for_each_site_ang3": 10.42}, "perfect_crystal_r2SCAN": {"space_group": "P6_3mc (186)", "unstrained_cell_to_which_the_indices_refer": {"a_ang": 3.107, "b_ang": 3.107, "c_ang": 4.979, "alpha": 90.0, "beta": 90.0, "gamma": 120.0}, "bulk_modulus_at_fixed_shape_and_sites_GPa": 211, "unstrained_gap_eV": 4.91}, "structures_r2SCAN": {"about": "The atoms are those nearest the guest, in Å from it, with z along the fault's normal.", "cell_ang": [[9.321, -5.382, 0.0], [0.0, 10.763, 0.0], [-1.554, 0.897, 27.42]], "at_a_height_of_-0.96_ang": ["In 0.000 0.000 0.000", "N 0.000 1.984 -0.664", "N -1.718 -0.992 -0.664", "N 1.719 -0.992 -0.664", "N 0.000 0.000 2.123", "N 0.000 0.000 -3.068", "Al 0.001 1.830 -2.537", "Al -1.585 -0.916 -2.537", "Al 1.586 -0.916 -2.537", "Al -1.576 0.910 2.559", "Al 1.577 0.910 2.559", "Al 0.000 -1.821 2.559", "Al -3.153 -0.005 -0.010", "Al -1.573 2.733 -0.010", "Al 1.573 2.733 -0.010", "Al 3.154 -0.005 -0.010", "Al -1.581 -2.729 -0.010", "Al 1.581 -2.729 -0.010"], "at_the_reference": ["In 0.000 0.000 0.000", "N 1.719 0.992 -0.661", "N 0.000 -1.985 -0.661", "N -1.719 0.992 -0.661", "N 0.000 0.000 2.113", "N 0.000 0.000 -3.062", "Al 1.585 0.915 -2.530", "Al 0.000 -1.830 -2.530", "Al -1.585 0.915 -2.530", "Al 1.576 0.909 2.549", "Al 0.000 -1.820 2.549", "Al -1.576 0.909 2.549", "Al 1.584 2.725 0.000", "Al 3.152 0.009 0.000", "Al -1.568 -2.735 0.000", "Al 1.567 -2.735 0.000", "Al -3.152 0.009 0.000", "Al -1.585 2.725 0.000"]}, "run_times": ["r²SCAN relaxation of the perfect crystal, in the DFT code (4 atoms): 10 s on 8 vCPUs (AMD EPYC).", "r²SCAN relaxation of a fault, with single points of it and of the perfect crystal, in the DFT code (22 atoms): 43 s on 16 vCPUs (AMD EPYC).", "a search of a guest's sites and forms on the learned potential PET-MAD (264 atoms): 177 s on 16 vCPUs (AMD EPYC).", "r²SCAN runs of the wide cell without a guest, in the DFT code, 2 runs (264 atoms): 23 to 72 s each on 16 vCPUs (AMD EPYC, Intel Xeon 6975P-C).", "r²SCAN relaxation and single point of a guest at one site, in the DFT code, 6 runs (264 atoms): 168 to 486 s each on 16 vCPUs (AMD EPYC, Intel Xeon, Intel Xeon 6975P-C).", "HSE06 single points on r²SCAN's structures, in the DFT code (264 atoms): 57 s on one H100.", "PBEsol search for the perfect crystal's volume, in the DFT code (4 atoms): 4 s on 8 vCPUs (AMD EPYC).", "PBEsol single points on r²SCAN's structures, in the DFT code, 3 runs (264 atoms): 134 to 289 s each on 16 vCPUs (Intel Xeon)."]}